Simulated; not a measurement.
{"material": "Pm-3m MgPd(110) on F-43m AlSb(110)", "family": "metals on semiconductors and insulators", "design": {"substrate": "AlSb", "film": "MgPd", "fit": 1}, "method": "One abrupt interface between two stoichiometric slabs in vacuum, at 0 K, with the film strained to the substrate. Indices are on the axes of each space group's standard setting. Each crystal was relaxed beforehand in r²SCAN+rVV10 in VASP. The learned potential PET-MAD ranked its faces and endings, and with D3 chose the arrangement, and but for magnetic metals and some other magnets set the film's thinning and inner displacements and each slab's far face, which DFT holds as they are. r²SCAN+rVV10 in our DFT code (PAW, 480 eV, dipole correction) relaxed up to 6 Å on each side of the interface, and the same atoms of each slab alone, for up to three pairs of endings. The values are those of the pair with the highest work of separation less the cost of its two cuts, which is the potential's less what the bare slabs gain in DFT. Band edges are those of the unstrained bulk crystals in HSE06, plus any spin–orbit shift from r²SCAN in VASP, lined up by the atoms' potentials in each slab's middle, and followed to the interface along any field there.", "check_against_measurements": {"summary": "The barriers were compared with published measurements on 249 pairs, whatever face was measured and with a pair's two barriers related by its measured gap, and were 0.45 eV off for electrons and 0.53 for holes (root mean square), with the largest misses on wide gaps. Their differences between two substrates under one metal beat predicting none, though for electrons only narrowly without the gaps of over 5 eV, but those between two metals on one substrate didn't: they were 0.44 eV off against 0.38, though 70% of those measured at 0.2 eV or more had the right sign. The works were compared with those of 62 pairs, mostly from liquid drops on ceramics or glass and then raised by 28% (the median by which the solid metals' calculated surface energies exceed their liquids' measured surface tensions), and were 0.76 J/m² too high on average, most of all on nitrides, SiC and diamond, and their differences were worse than predicting none (1.04 against 0.54 J/m²). The dipole is unchecked. Where two metals' barriers were calculated to differ by 0.65 eV or more, the measured difference was typically a third of that, so a ranking of metals is the calculation's, and may not hold in real contacts. The 25 electron barriers that were calculated at 0.6 eV or less, with 1.5 eV or more for holes, were 0.5 eV too low on average. About a fifth of the library was added after this comparison: most of its magnets, ordered alloys and semimetals, every crystal of over 24 atoms, and those with Pr, Nd or a noble gas. Eleven electron barriers with those metals, seven of them Cr's, were then 0.77 eV off, or 0.43 without Cr on BN, which was 2.2 eV too low. Three more were stopped unfinished.", "properties": {"electron barrier": {"bar": "missed, with an error in a change of substrate of 0.63 eV, against a bar of 0.40 and 1.31 for predicting no change", "least_change_taken_as_resolved": "0.65 eV"}, "hole barrier": {"bar": "missed, with an error in a change of substrate of 0.80 eV, against a bar of 0.40 and 1.71 for predicting no change", "least_change_taken_as_resolved": "0.8 eV"}}, "failed": {"a barrier's change between two metals on one substrate": "an error of 0.44 eV, against a bar of 0.40 and 0.38 for predicting no change", "work of separation": "an error in a change of 1.04 J/m², against a bar of 0.45 and 0.54 for predicting no change"}}, "known_limit": "Against measurements of liquid metals on crystals with a gap, this method's works of separation did worse than predicting no change. They are those of ideal, clean faces, and can be many times the measured ones, above all on diamond, SiC and nitrides. Our DFT code often warns that a k-mesh, which is shifted off Γ, lacks the crystal's symmetry. For 107 bulk crystals with that warning, the HSE06 gaps were within 0.1 eV of VASP's. Its effect on the slabs is untested.", "warnings": ["Nothing tests how far the two crystals would react in time, or whether this interface could be grown. Other faces, endings or oxygen contents can give very different values."], "substrate": {"formula": "AlSb", "space_group": "F-43m", "lattice_lengths_A": [6.165, 6.165, 6.165], "face": "(110)", "cells_in_the_ending": 1, "outer_planes_before_relaxing": "AlSb, AlSb at 2.2 Å", "on_the_relaxed_bare_face": "each element's outermost atom lies at a depth of 0.0 Å for Sb and 0.8 Å for Al", "hse06_gap_eV": 1.55, "r2scan_rvv10_gap_without_spin_orbit_coupling_eV": 1.45, "spin_orbit_coupling_included": true, "bare_ionisation_energy_eV": 5.07, "bare_electron_affinity_eV": 3.51}, "film": {"formula": "MgPd", "space_group": "Pm-3m", "lattice_lengths_A": [3.142, 3.142, 3.142], "face": "(110)", "cells_in_the_ending": 1, "outer_planes_before_relaxing": "MgPd, MgPd at 2.2 Å", "on_the_relaxed_bare_face": "each element's outermost atom lies at a depth of 0.0 Å for Mg and 0.4 Å for Pd", "note": "The lattice lengths are the unstrained crystal's, and the bare levels the strained film's.", "bare_work_function_eV": 4.22}, "fit": "2 cells of MgPd(110) on 1 of AlSb(110), with [1-10] along [1-10], in 26.9 Å² and 46 atoms; the film is strained by −1.9% and −1.9% in the plane and +1.6% along its normal", "values": {"electron_barrier_eV": 1.04, "hole_barrier_eV": 0.51, "work_of_separation_J_per_m2": 1.6, "shortest_distance_across_A": 2.46, "interface_dipole_eV": -0.34}, "standard_errors": {}, "definitions": {"electron_barrier_eV": "The substrate's conduction edge less the Fermi level.", "hole_barrier_eV": "The Fermi level less the substrate's valence edge.", "work_of_separation_J_per_m2": "The energy to part the interface into two relaxed slabs, with the film still strained.", "shortest_distance_across_A": "The shortest distance between an atom of the substrate and one of the film.", "interface_dipole_eV": "How far joining raises the film's levels against the substrate's, from where a common vacuum level puts them."}, "search": ["the learned potential PET-MAD, with D3's dispersion, relaxed 32 placings, and has a work of separation of 1.68 J/m² for this one", "AlSb ends, before relaxing and in one cell of its face, in AlSb, AlSb at 2.2 Å", "MgPd ends, before relaxing and in one cell of its face, in MgPd, MgPd at 2.2 Å"], "other_endings": [], "bonding": "shortest distance across 2.46 Å (Pd–Al, the film's atom first); contacts within 1.17 times their covalent radii and 0.7 Å of both atoms' shortest: Pd–Al 7.4 per nm² at 2.46–2.63 Å, Mg–Sb 7.4 per nm² at 2.85–2.87 Å, Mg–Al 3.7 per nm² at 3.05 Å, Pd–Sb 7.4 per nm² at 3.09–3.11 Å", "structure": {"cell_A": [[4.359, 0.0, 0.0], [0.0, 6.165, 0.0], [0.0, 0.0, 50.4]], "symbols": "Al Sb Al Sb Al Sb Al Sb Al Sb Al Sb Al Sb Al Sb Al Sb Al Sb Al Sb Mg Pd Mg Pd Mg Pd Mg Pd Mg Pd Mg Pd Mg Pd Mg Pd Mg Pd Mg Pd Mg Pd Mg Pd", "substrate_atoms": 22, "positions_from_the_learned_potential_A": [[4.35, 0.49, 8.23], [2.18, 1.73, 7.42], [2.18, 3.06, 9.75], [0.0, 4.61, 9.88], [4.36, 0.02, 12.04], [2.18, 1.57, 12.0], [2.18, 3.08, 14.2], [0.0, 4.62, 14.2], [0.0, 0.0, 16.38], [2.18, 1.54, 16.38], [2.18, 3.08, 18.56], [0.0, 4.62, 18.56], [0.0, 0.0, 20.74], [2.18, 1.54, 20.74], [2.18, 3.08, 22.92], [0.0, 4.62, 22.92], [0.0, 6.16, 25.1], [2.18, 1.52, 25.08], [2.18, 3.11, 27.19], [0.0, 4.62, 27.29], [0.01, 5.95, 29.62], [2.18, 1.51, 29.31], [0.06, 0.13, 42.98], [2.23, 1.67, 42.72], [2.24, 0.12, 40.6], [0.06, 1.67, 40.64], [0.06, 0.12, 38.39], [2.24, 1.67, 38.39], [2.23, 0.13, 36.14], [0.06, 1.67, 36.16], [0.04, 0.16, 33.91], [2.22, 1.69, 33.9], [2.21, 0.1, 31.77], [0.03, 1.67, 31.46], [0.06, 3.21, 42.98], [2.23, 4.75, 42.72], [2.24, 3.21, 40.6], [0.06, 4.75, 40.64], [0.06, 3.21, 38.39], [2.24, 4.75, 38.39], [2.23, 3.2, 36.16], [0.05, 4.75, 36.14], [0.04, 3.17, 33.89], [2.22, 4.72, 33.95], [2.21, 3.3, 31.55], [0.03, 4.78, 31.79]], "relaxed_positions_A": [[4.35, 0.49, 8.23], [2.18, 1.73, 7.42], [2.18, 3.06, 9.75], [0.0, 4.61, 9.88], [4.36, 0.02, 12.04], [2.18, 1.57, 12.0], [2.18, 3.08, 14.2], [0.0, 4.62, 14.2], [0.0, 0.0, 16.38], [2.18, 1.54, 16.38], [2.18, 3.08, 18.56], [0.0, 4.62, 18.56], [0.0, 0.0, 20.74], [2.18, 1.54, 20.74], [2.18, 3.08, 22.92], [0.0, 4.62, 22.92], [0.0, 6.16, 25.11], [2.18, 1.53, 25.07], [2.18, 3.12, 27.18], [0.0, 4.63, 27.3], [0.01, 5.96, 29.63], [2.19, 1.5, 29.28], [0.05, 0.13, 43.03], [2.23, 1.66, 42.77], [2.24, 0.12, 40.65], [0.06, 1.66, 40.68], [0.06, 0.12, 38.43], [2.24, 1.66, 38.43], [2.23, 0.13, 36.17], [0.05, 1.66, 36.19], [0.04, 0.16, 33.92], [2.22, 1.69, 33.91], [2.21, 0.1, 31.76], [0.02, 1.67, 31.48], [0.05, 3.21, 43.03], [2.23, 4.75, 42.77], [2.24, 3.2, 40.65], [0.06, 4.75, 40.68], [0.06, 3.2, 38.43], [2.24, 4.74, 38.43], [2.23, 3.2, 36.19], [0.05, 4.74, 36.17], [0.04, 3.16, 33.89], [2.22, 4.72, 33.95], [2.21, 3.28, 31.53], [0.03, 4.77, 31.79]], "largest_force_eV_per_A": 0.013}, "run_times": ["structure search with the learned potential PET-MAD and D3 (46 atoms): 82 s on 16 vCPUs (AMD EPYC).", "r²SCAN+rVV10 potentials and edges of a bulk crystal in our DFT code (2 atoms): 8 s on 16 vCPUs (AMD EPYC).", "HSE06 band edges of a bulk crystal in our DFT code (2 atoms): 15 s on 16 vCPUs (AMD EPYC).", "r²SCAN+rVV10 relaxation of a slab in our DFT code, 3 runs (22 to 46 atoms): 38 to 66 s each on 16 vCPUs (AMD EPYC, Intel Xeon).", "r²SCAN+rVV10 single point of a slab in our DFT code, 3 runs (22 to 46 atoms): 32 to 111 s each on 16 vCPUs (AMD EPYC)."]}